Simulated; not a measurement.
{"material": "Pm-3m LaZn(100) on R-3m Ba₃V₂O₈(01-12)", "family": "metals on semiconductors and insulators", "design": {"substrate": "Ba3V2O8", "film": "LaZn", "fit": 1}, "method": "One abrupt interface between two stoichiometric slabs in vacuum, at 0 K, with the film strained to the substrate. Indices are on the axes of each space group's standard setting. Each crystal was relaxed beforehand in r²SCAN+rVV10 in VASP. The learned potential PET-MAD ranked its faces and endings, and with D3 chose the arrangement, and but for magnetic metals and some other magnets set the film's thinning and inner displacements and each slab's far face, which DFT holds as they are. r²SCAN+rVV10 in our DFT code (PAW, 480 eV, dipole correction) relaxed up to 6 Å on each side of the interface, and the same atoms of each slab alone, for up to three pairs of endings. The values are those of the pair with the highest work of separation less the cost of its two cuts, which is the potential's less what the bare slabs gain in DFT. Band edges are those of the unstrained bulk crystals in HSE06, plus any spin–orbit shift from r²SCAN in VASP, lined up by the atoms' potentials in each slab's middle, and followed to the interface along any field there.", "check_against_measurements": {"summary": "The barriers were compared with published measurements on 249 pairs, whatever face was measured and with a pair's two barriers related by its measured gap, and were 0.45 eV off for electrons and 0.53 for holes (root mean square), with the largest misses on wide gaps. Their differences between two substrates under one metal beat predicting none, though for electrons only narrowly without the gaps of over 5 eV, but those between two metals on one substrate didn't: they were 0.44 eV off against 0.38, though 70% of those measured at 0.2 eV or more had the right sign. The works were compared with those of 62 pairs, mostly from liquid drops on ceramics or glass and then raised by 28% (the median by which the solid metals' calculated surface energies exceed their liquids' measured surface tensions), and were 0.76 J/m² too high on average, most of all on nitrides, SiC and diamond, and their differences were worse than predicting none (1.04 against 0.54 J/m²). The dipole is unchecked. Where two metals' barriers were calculated to differ by 0.65 eV or more, the measured difference was typically a third of that, so a ranking of metals is the calculation's, and may not hold in real contacts. The 25 electron barriers that were calculated at 0.6 eV or less, with 1.5 eV or more for holes, were 0.5 eV too low on average. About a fifth of the library was added after this comparison: most of its magnets, ordered alloys and semimetals, every crystal of over 24 atoms, and those with Pr, Nd or a noble gas. Eleven electron barriers with those metals, seven of them Cr's, were then 0.77 eV off, or 0.43 without Cr on BN, which was 2.2 eV too low. Three more were stopped unfinished.", "properties": {"electron barrier": {"bar": "missed, with an error in a change of substrate of 0.63 eV, against a bar of 0.40 and 1.31 for predicting no change", "least_change_taken_as_resolved": "0.65 eV"}, "hole barrier": {"bar": "missed, with an error in a change of substrate of 0.80 eV, against a bar of 0.40 and 1.71 for predicting no change", "least_change_taken_as_resolved": "0.8 eV"}}, "failed": {"a barrier's change between two metals on one substrate": "an error of 0.44 eV, against a bar of 0.40 and 0.38 for predicting no change", "work of separation": "an error in a change of 1.04 J/m², against a bar of 0.45 and 0.54 for predicting no change"}}, "known_limit": "Against measurements of liquid metals on crystals with a gap, this method's works of separation did worse than predicting no change. They are those of ideal, clean faces, and can be many times the measured ones, above all on diamond, SiC and nitrides. Our DFT code often warns that a k-mesh, which is shifted off Γ, lacks the crystal's symmetry. For 107 bulk crystals with that warning, the HSE06 gaps were within 0.1 eV of VASP's. Its effect on the slabs is untested.", "warnings": ["Nothing tests how far the two crystals would react in time, or whether this interface could be grown. Other faces, endings or oxygen contents can give very different values."], "caution": "Some of these results are doubtful; see the notes after them.", "substrate": {"formula": "Ba3V2O8", "space_group": "R-3m", "lattice_lengths_A": [5.751, 5.751, 21.286], "face": "(01-12)", "cells_in_the_ending": 1, "outer_planes_before_relaxing": "BaO, O at 0.5 Å, V at 1.2 Å, BaO₄ at 2.1 Å", "on_the_relaxed_bare_face": "each element's outermost atom lies at a depth of 0.0 Å for O, 0.6 Å for Ba and 1.3 Å for V", "hse06_gap_eV": 5.34, "r2scan_rvv10_gap_without_spin_orbit_coupling_eV": 4.16, "spin_orbit_coupling_included": true, "bare_ionisation_energy_eV": 6.83, "bare_electron_affinity_eV": 1.49}, "film": {"formula": "LaZn", "space_group": "Pm-3m", "lattice_lengths_A": [3.736, 3.736, 3.736], "face": "(100)", "cells_in_the_ending": 1, "outer_planes_before_relaxing": "La, Zn at 1.9 Å", "on_the_relaxed_bare_face": "each element's outermost atom lies at a depth of 0.0 Å for La and 1.5 Å for Zn", "note": "The lattice lengths are the unstrained crystal's, and the bare levels the strained film's.", "bare_work_function_eV": 2.89}, "fit": "6 cells of LaZn(100) on 2 of Ba₃V₂O₈(01-12), with [010] along [01-1-1], in 90.1 Å² and 152 atoms; the film is strained by +4.8% and +2.6% in the plane and −5.2% along its normal", "values": {"electron_barrier_eV": 0.47, "hole_barrier_eV": 4.87, "work_of_separation_J_per_m2": 1.0, "shortest_distance_across_A": 2.29, "interface_dipole_eV": 0.93}, "standard_errors": {"work_of_separation_J_per_m2": 0.02, "electron_barrier_eV": 0.27, "hole_barrier_eV": 0.27, "interface_dipole_eV": 0.45, "shortest_distance_across_A": 0.14}, "definitions": {"electron_barrier_eV": "The substrate's conduction edge less the Fermi level.", "hole_barrier_eV": "The Fermi level less the substrate's valence edge.", "work_of_separation_J_per_m2": "The energy to part the interface into two relaxed slabs, with the film still strained.", "shortest_distance_across_A": "The shortest distance between an atom of the substrate and one of the film.", "interface_dipole_eV": "How far joining raises the film's levels against the substrate's, from where a common vacuum level puts them.", "standard_errors": "Rough allowances for tied endings, a field in a slab, charge in r²SCAN's bands or a semimetal's gap on the k-mesh. They aren't statistical, and leave out the method's own error."}, "search": ["the learned potential PET-MAD, with D3's dispersion, relaxed 32 placings of 2 pairs of endings, and has a work of separation of 1.25 J/m² for this one", "Ba₃V₂O₈ ends, before relaxing and in one cell of its face, in BaO, O at 0.5 Å, V at 1.2 Å, BaO₄ at 2.1 Å", "LaZn ends, before relaxing and in one cell of its face, in La, Zn at 1.9 Å"], "other_endings": ["in the same DFT with LaZn ending in Zn, La at 1.9 Å, which ranks 0.01 J/m² behind: electron barrier 0.85 eV, hole barrier 4.50 eV, dipole +1.73 eV and work of separation 0.96 J/m², with a bare work function of 4.07 eV for LaZn and Zn–O nearest across (its joined cell's furthest atom, of Zn, moved 1.83 Å; less sure, for a rearranged joined cell)", "another pair of endings ties with the first, in this ranking or in the potential's alone, so its values could have come first"], "bonding": "shortest distance across 2.29 Å (La–O, the film's atom first); contacts within 1.17 times their covalent radii and 0.7 Å of both atoms' shortest: La–O 14.4 per nm² at 2.29–2.79 Å, La–V 2.2 per nm² at 2.91–2.92 Å, La–Ba 1.1 per nm² at 3.51 Å, Zn–Ba 1.1 per nm² at 3.55 Å", "structure": {"cell_A": [[0.0, 7.834, 0.0], [-11.502, 0.0, 0.0], [0.0, 0.0, 44.8]], "symbols": "O Ba O V O O Ba O O V O Ba O O Ba O V O O Ba O O V O Ba O O Ba O V O O Ba O O V O Ba O O Ba O V O O Ba O O V O Ba O O Ba O V O O Ba O O V O Ba O O Ba O V O O Ba O O V O Ba O O Ba O V O O Ba O O V O Ba O O Ba O V O O Ba O O V O Ba O Zn La Zn La Zn La Zn La Zn La Zn La Zn La Zn La Zn La Zn La Zn La Zn La Zn La Zn La Zn La Zn La Zn La Zn La Zn La Zn La Zn La Zn La Zn La Zn La", "substrate_atoms": 104, "positions_from_the_learned_potential_A": [[-5.76, 6.18, 6.6], [-2.88, 5.49, 7.17], [-5.78, 1.03, 7.41], [-5.76, 7.28, 7.89], [-4.29, 3.85, 8.7], [-1.46, 3.85, 8.7], [-2.87, 1.53, 8.93], [-1.45, 7.01, 8.86], [-4.3, 7.02, 8.84], [-5.75, 3.64, 9.57], [-11.5, 2.11, 10.33], [-2.87, 5.39, 10.68], [-5.75, 4.82, 10.82], [-2.88, 0.28, 11.25], [-5.75, 7.56, 11.41], [-2.87, 3.01, 11.75], [-2.88, 1.48, 12.48], [-1.48, 5.93, 13.17], [-4.27, 5.93, 13.17], [-5.75, 3.61, 13.31], [-4.27, 1.3, 13.46], [-1.48, 1.3, 13.46], [-2.88, 5.74, 14.15], [-2.88, 4.2, 14.87], [-0.0, 7.49, 15.16], [-2.88, 6.95, 15.37], [-5.75, 2.38, 15.77], [-2.88, 1.84, 15.97], [-5.75, 5.14, 16.27], [-5.75, 3.59, 16.99], [-4.35, 0.2, 17.68], [-1.4, 0.2, 17.68], [-2.88, 5.72, 17.82], [-1.4, 3.41, 17.97], [-4.35, 3.41, 17.97], [-5.75, 0.02, 18.66], [-0.03, 6.34, 19.47], [-2.86, 1.7, 19.62], [-5.66, 1.21, 19.91], [-2.76, 4.46, 20.41], [-5.82, 3.95, 20.28], [-2.9, 7.19, 21.09], [-2.94, 5.59, 21.69], [-1.82, 2.09, 22.47], [-4.46, 1.6, 24.14], [-5.77, 7.74, 22.28], [-4.49, 5.32, 22.37], [-1.67, 5.44, 22.87], [-2.69, 1.7, 23.94], [-1.93, 0.16, 24.52], [-11.44, 3.61, 23.72], [-2.35, 3.18, 25.04], [-0.01, 6.18, 6.6], [-8.63, 5.49, 7.17], [-0.03, 1.03, 7.41], [-0.01, 7.28, 7.89], [-10.04, 3.85, 8.7], [-7.21, 3.85, 8.7], [-8.62, 1.53, 8.93], [-7.2, 7.01, 8.86], [-10.05, 7.02, 8.84], [-11.5, 3.64, 9.57], [-5.75, 2.11, 10.33], [-8.62, 5.39, 10.68], [-0.0, 4.82, 10.82], [-8.63, 0.28, 11.25], [-11.5, 7.56, 11.41], [-8.62, 3.01, 11.75], [-8.63, 1.48, 12.48], [-7.23, 5.93, 13.17], [-10.03, 5.93, 13.17], [0.0, 3.61, 13.31], [-10.03, 1.3, 13.46], [-7.23, 1.3, 13.46], [-8.63, 5.74, 14.15], [-8.63, 4.2, 14.87], [-5.75, 7.49, 15.16], [-8.63, 6.95, 15.37], [0.0, 2.38, 15.77], [-8.63, 1.84, 15.97], [-11.5, 5.14, 16.27], [0.0, 3.59, 16.99], [-10.1, 0.2, 17.68], [-7.15, 0.2, 17.68], [-8.63, 5.72, 17.82], [-7.15, 3.41, 17.97], [-10.1, 3.41, 17.97], [0.0, 0.02, 18.66], [-5.74, 6.32, 19.42], [-8.64, 1.74, 19.61], [-0.07, 1.24, 19.87], [-8.67, 4.48, 20.37], [-11.5, 3.92, 20.28], [-8.6, 7.25, 20.77], [-8.69, 5.75, 21.53], [-7.15, 2.2, 22.18], [-10.07, 2.06, 22.15], [-0.23, 7.73, 22.23], [-10.09, 5.63, 22.59], [-7.36, 5.62, 22.64], [-8.63, 1.91, 23.11], [-8.49, 0.36, 24.03], [-5.96, 3.8, 23.88], [-8.69, 3.37, 24.24], [-10.98, 4.56, 38.2], [-1.4, 2.6, 36.69], [-10.98, 4.57, 34.9], [-1.4, 2.61, 33.14], [-10.98, 4.57, 31.37], [-1.51, 2.67, 29.72], [-10.87, 4.3, 27.28], [-1.05, 1.53, 26.49], [-7.15, 4.56, 38.2], [-9.07, 2.6, 36.69], [-7.15, 4.57, 34.9], [-9.07, 2.61, 33.14], [-7.15, 4.57, 31.37], [-9.35, 2.61, 29.62], [-7.2, 4.07, 27.58], [-8.81, 1.78, 26.12], [-3.31, 4.56, 38.2], [-5.23, 2.6, 36.69], [-3.31, 4.57, 34.9], [-5.23, 2.61, 33.14], [-3.32, 4.57, 31.37], [-5.34, 2.71, 29.73], [-3.29, 4.83, 28.23], [-4.42, 2.5, 26.54], [-10.98, 0.65, 38.2], [-1.4, 6.52, 36.69], [-10.98, 0.65, 34.9], [-1.4, 6.53, 33.14], [-10.98, 0.65, 31.37], [-0.98, 6.49, 29.51], [-10.9, 6.8, 26.76], [-2.05, 5.77, 25.44], [-7.15, 0.65, 38.2], [-9.07, 6.52, 36.69], [-7.15, 0.65, 34.9], [-9.07, 6.53, 33.14], [-7.15, 0.65, 31.37], [-8.91, 6.39, 29.18], [-7.01, 0.84, 28.27], [-8.82, 5.88, 24.82], [-3.31, 0.65, 38.2], [-5.23, 6.52, 36.69], [-3.31, 0.65, 34.9], [-5.23, 6.53, 33.14], [-3.32, 0.65, 31.37], [-5.22, 6.5, 29.87], [-3.25, 0.27, 28.22], [-5.58, 6.51, 26.79]], "relaxed_positions_A": [[-5.76, 6.18, 6.6], [-2.88, 5.49, 7.17], [-5.78, 1.03, 7.41], [-5.76, 7.28, 7.89], [-4.29, 3.85, 8.7], [-1.46, 3.85, 8.7], [-2.87, 1.53, 8.93], [-1.45, 7.01, 8.86], [-4.3, 7.02, 8.84], [-5.75, 3.64, 9.57], [-11.5, 2.11, 10.33], [-2.87, 5.39, 10.68], [-5.75, 4.82, 10.82], [-2.88, 0.28, 11.25], [-5.75, 7.56, 11.41], [-2.87, 3.01, 11.75], [-2.88, 1.48, 12.48], [-1.48, 5.93, 13.17], [-4.27, 5.93, 13.17], [-5.75, 3.61, 13.31], [-4.27, 1.3, 13.46], [-1.48, 1.3, 13.46], [-2.88, 5.74, 14.15], [-2.88, 4.2, 14.87], [0.0, 7.49, 15.16], [-2.88, 6.95, 15.37], [-5.75, 2.38, 15.77], [-2.88, 1.84, 15.97], [-5.75, 5.14, 16.27], [-5.75, 3.59, 16.99], [-4.35, 0.2, 17.68], [-1.4, 0.2, 17.68], [-2.88, 5.72, 17.82], [-1.4, 3.41, 17.97], [-4.35, 3.41, 17.97], [-5.75, 0.02, 18.66], [-0.02, 6.32, 19.41], [-2.85, 1.73, 19.69], [-5.68, 1.23, 19.89], [-2.99, 4.44, 20.39], [-5.82, 3.95, 20.37], [-2.91, 7.21, 20.86], [-2.88, 5.68, 21.59], [-1.65, 2.18, 22.2], [-4.51, 1.58, 23.98], [-5.76, 7.78, 22.3], [-4.19, 5.57, 22.72], [-1.42, 5.48, 22.51], [-2.69, 1.86, 23.57], [-2.17, 0.19, 24.17], [-11.41, 3.76, 23.85], [-2.52, 3.39, 24.55], [-0.01, 6.18, 6.6], [-8.63, 5.49, 7.17], [-0.03, 1.03, 7.41], [-0.01, 7.28, 7.89], [-10.04, 3.85, 8.7], [-7.21, 3.85, 8.7], [-8.62, 1.53, 8.93], [-7.2, 7.01, 8.86], [-10.05, 7.02, 8.84], [-11.5, 3.64, 9.57], [-5.75, 2.11, 10.33], [-8.62, 5.39, 10.68], [0.0, 4.82, 10.82], [-8.63, 0.28, 11.25], [-11.5, 7.56, 11.41], [-8.62, 3.01, 11.75], [-8.63, 1.48, 12.48], [-7.23, 5.93, 13.17], [-10.03, 5.93, 13.17], [0.0, 3.61, 13.31], [-10.03, 1.3, 13.46], [-7.23, 1.3, 13.46], [-8.63, 5.74, 14.15], [-8.63, 4.2, 14.87], [-5.75, 7.49, 15.16], [-8.63, 6.95, 15.37], [0.0, 2.38, 15.77], [-8.63, 1.84, 15.97], [-11.5, 5.14, 16.27], [0.0, 3.59, 16.99], [-10.1, 0.2, 17.68], [-7.15, 0.2, 17.68], [-8.63, 5.72, 17.82], [-7.15, 3.41, 17.97], [-10.1, 3.41, 17.97], [0.0, 0.02, 18.66], [-5.75, 6.31, 19.38], [-8.64, 1.77, 19.66], [-0.02, 1.24, 19.86], [-8.65, 4.46, 20.33], [-11.54, 3.92, 20.42], [-8.6, 7.23, 20.67], [-8.63, 5.74, 21.48], [-7.07, 2.3, 22.21], [-10.04, 2.22, 22.17], [-0.08, 7.81, 22.26], [-10.01, 5.64, 22.55], [-7.23, 5.6, 22.5], [-8.58, 2.08, 23.1], [-8.5, 0.41, 23.91], [-5.78, 3.89, 23.93], [-8.61, 3.52, 24.27], [-10.9, 3.6, 38.31], [-1.32, 1.64, 36.79], [-10.89, 3.61, 35.0], [-1.32, 1.65, 33.25], [-10.9, 3.6, 31.48], [-1.43, 1.57, 29.59], [-10.94, 4.02, 27.35], [-1.37, 1.56, 26.16], [-7.06, 3.6, 38.31], [-8.98, 1.64, 36.79], [-7.06, 3.61, 35.0], [-8.98, 1.65, 33.25], [-7.07, 3.6, 31.48], [-9.27, 1.68, 29.66], [-7.02, 3.19, 28.03], [-8.88, 1.78, 25.99], [-3.23, 3.6, 38.31], [-5.15, 1.64, 36.79], [-3.23, 3.61, 35.0], [-5.15, 1.65, 33.25], [-3.23, 3.6, 31.48], [-5.04, 1.67, 29.7], [-3.38, 3.79, 27.82], [-4.85, 1.32, 26.23], [-10.9, -0.32, 38.31], [-1.32, 5.56, 36.79], [-10.89, -0.31, 35.0], [-1.32, 5.56, 33.25], [-10.9, -0.31, 31.48], [-1.25, 5.45, 29.49], [-11.12, 6.76, 27.04], [-2.53, 5.82, 24.95], [-7.06, -0.32, 38.31], [-8.98, 5.56, 36.79], [-7.06, -0.31, 35.0], [-8.98, 5.56, 33.25], [-7.07, -0.31, 31.48], [-8.94, 5.55, 29.44], [-7.16, 0.12, 28.1], [-8.73, 6.02, 24.73], [-3.23, -0.32, 38.31], [-5.15, 5.56, 36.79], [-3.23, -0.31, 35.0], [-5.15, 5.56, 33.25], [-3.23, -0.31, 31.48], [-5.07, 5.61, 29.86], [-3.11, -0.61, 27.85], [-5.78, 5.66, 26.96]], "largest_force_eV_per_A": 0.071}, "notes_on_the_results": {"warnings": ["The Fermi level has reached r²SCAN's own conduction band, whose carriers hold it back, so the barriers are less sure. The edges are read just behind the relaxed atoms.", "The joined cell has rearranged, moving an atom of O in Ba₃V₂O₈ by 1.9 Å and an atom of La in LaZn by 1.7 Å, and another search could end elsewhere."]}, "run_times": ["structure search with the learned potential PET-MAD and D3 (152 atoms): 534 s on 16 vCPUs (AMD EPYC).", "r²SCAN+rVV10 potentials and edges of a bulk crystal in our DFT code (13 atoms): 6 s on 16 vCPUs (AMD EPYC).", "HSE06 band edges of a bulk crystal in our DFT code (13 atoms): 21 s on 16 vCPUs (AMD EPYC).", "r²SCAN+rVV10 relaxation of a slab in our DFT code, 3 runs (104 to 152 atoms): 99 to 2,158 s each on 16 vCPUs (AMD EPYC, Intel Xeon).", "r²SCAN+rVV10 single point of a slab in our DFT code (152 atoms): 388 s on 60 vCPUs (Intel Xeon).", "r²SCAN+rVV10 single point of a slab in our DFT code (104 atoms): 144 s on 16 vCPUs (Intel Xeon).", "r²SCAN+rVV10 relaxation of a slab in our DFT code (48 atoms): 268 s on 16 vCPUs (Intel Xeon).", "r²SCAN+rVV10 single point of a slab in our DFT code, 2 runs (48 atoms): 325 to 578 s each on 16 vCPUs (AMD EPYC, Intel Xeon).", "r²SCAN+rVV10 relaxation of a slab in our DFT code, 3 runs (48 to 152 atoms): 244 to 4,238 s each on 16 vCPUs (AMD EPYC).", "r²SCAN+rVV10 single point of a slab in our DFT code (152 atoms): 1,220 s on 60 vCPUs (Intel Xeon)."]}